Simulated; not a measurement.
{"property": "binding of a point defect to a dislocation", "host": "Mo", "host_structure": "bcc", "dislocation": "1/2⟨111⟩ screw dislocation", "burgers_vector": "1/2⟨111⟩, 2.71 Å long", "line": "⟨111⟩", "defect": "interstitial Cl", "series": ["Interstitials at the 1/2⟨111⟩ screw dislocation in Mo, by defect", "Interstitial Cl at the dislocations of Mo, by dislocation", "Interstitial Cl at the 1/2⟨111⟩ screw dislocation in bcc elements, by host"], "definition": "The defect's energy in the perfect crystal less that at its best place found at the core, each over the same cell without it, so that a positive value means attraction. The defect is defined by the atoms added and removed, and may take any shape.", "cell": "A periodic cell of 693 atoms, 8.1 Å long along the line, has two straight dislocations of opposite sign. Each lies 24 Å from the nearest other, and the cell was strained to cancel its mean normal stresses across the line, which leaves shear stresses of up to 0.2 GPa. One dislocation takes the defect.", "method": "Plane-wave PAW DFT in our DFT code, at 0 K, with no vibrations or spin–orbit coupling. Every run has a cutoff of 330 eV (the middle of its fade, and below the program's default for many elements) and Gaussian smearing of 0.25 eV. PBEsol relaxed the structures, at its own lattice. The values in r²SCAN and RPBE are single points on those, scaled to each one's own volume. Each supercell's energy follows our DFT code's search for lower electronic states, magnetic ones included. The reference is a perfect supercell of 216 atoms with the same length along the line. Forces are under 0.02 eV/Å, with the atoms over 11 Å across the line from the defect held, on a 1×1×2 k-mesh that is shifted by a quarter step. Half-shifted meshes of 2×2×6 and 3×3×8 in the two cells, run from the same moments with no new search, change PBEsol's binding by +0.08 eV, which is added to each method's value. They also decide between places within 0.08 eV.", "search": "At the core the learned potential PET-MAD made 82 relaxations, from unlike hollows and other places and from random leaps. DFT relaxed 1 structures: the lowest of those. The perfect crystal was searched likewise, with 3 in DFT.", "known_errors": "This kind of calculation narrowly missed its check against measurements. r²SCAN gave 9 of 13 bindings within a factor of 1.5 (median error 18%), while H in Al, N in Fe, O in Ta and Ag in Al were 36 to 70% too weak. Differences between like cases had 13 of 16 signs right, but a median error of 53%, where 50% was allowed. That covers only the hosts Al, Fe, Ni, Cu, Ag, Ta and W. In a test with embedded-atom potentials, this cell bound a vacancy 0% more strongly in W and 6% more strongly in Fe than a cell over twice as wide. In 5 DFT repeats, a line at least half as long again changed the binding by 0.015 eV (3%) on average. In 11 random cases, a search twice as wide and from another seed changed none by over 0.03 eV (3%). On nine bindings in Al, Cu, Mo and W, eight of them in smaller cells, r²SCAN in VASP differed by 0.012 eV (2%) on average, and by at most 0.035 eV (9%). On 27 in Al, Nb and Ta it differed by 0.029 eV (4%) on average, and most for Fe, whose moments differed too: by 0.12 eV (14%) in Ta, and by 0.23 eV in Nb, where our DFT code found no binding. In 58 tests of r²SCAN, PBEsol and RPBE on small cells, these settings gave forces within 0.5% of those at 600 eV with the default cores.", "binding_energy_eV": {"PBEsol": 3.48, "r²SCAN": 3.51, "RPBE": 3.23}, "agreement": "All find attraction. They span 0.28 eV, or 8% of their mean size.", "structures_in_PBEsol": {"about": "Of the main states. Atoms are given in Å from the guest, with z along the line, and at the core y normal to {110}. The crystal's nearest neighbours are 2.71 Å apart. An interstitial's clean site is the six nearest atoms of the clean cell. A Löwdin charge depends on its basis, and suits only a comparison of the two places.", "clean_core": {"atoms_unlike_the_crystal's_by_common_neighbour_analysis_in_2.71_ang_of_line": {"other": 3}}, "at_the_core": {"ang_from_the_core's_middle": 1.4, "clean_site's_Voronoi_volume_percent_over_the_crystal's": 2.8, "nearest_atoms": "6 Mo at 2.25–2.30 Å", "host_atoms_that_moved_over_0.3_bonds": 0, "Lowdin_charge_e": 0.5, "moment_added_to_the_cell_muB": 0.0, "atoms": ["Cl 0.00 0.00 0.00", "Mo -1.53 0.89 -1.38", "Mo 1.53 0.89 1.39", "Mo 0.06 -1.71 1.49", "Mo -0.06 -1.70 -1.51", "Mo 1.44 0.80 -1.61", "Mo -1.44 0.80 1.61", "Mo 0.00 3.02 0.00", "Mo 2.62 -1.51 -0.05", "Mo -2.62 -1.51 0.05", "Mo -1.32 -3.75 -0.57", "Mo 1.32 -3.76 0.57", "Mo 3.91 0.74 -0.64", "Mo -3.91 0.74 0.64", "Mo 2.62 3.03 0.52", "Mo -2.62 3.03 -0.52", "Mo 2.65 -1.51 2.67", "Mo -2.65 -1.50 -2.67", "Mo 0.00 3.03 -2.71"]}, "in_the_perfect_crystal": {"nearest_atoms": "5 Mo at 2.15–2.58 Å", "host_atoms_that_moved_over_0.3_bonds": 0, "Lowdin_charge_e": 0.5, "moment_added_to_the_cell_muB": 0.0, "atoms": ["Cl 0.00 0.00 0.00", "Mo 0.21 2.10 0.42", "Mo 1.81 -0.82 -0.84", "Mo -1.45 -0.79 1.41", "Mo -1.27 -0.80 -1.64", "Mo 1.42 -0.63 2.06", "Mo 0.17 1.57 -2.41", "Mo 0.14 -2.90 0.26", "Mo -2.43 1.58 -0.58", "Mo 2.76 1.59 1.18", "Mo 0.12 1.59 3.07", "Mo 2.72 1.62 -1.53", "Mo -2.43 1.62 2.13", "Mo 1.44 -0.66 -3.41", "Mo 0.16 -2.90 -2.45", "Mo -3.77 -0.66 0.29", "Mo -2.46 -2.91 -0.60"]}}, "run_times": ["PBEsol relaxation of the host alone in the dipole's cell, with a search for lower electronic states, in our DFT code (693 atoms): 229 s on one H100.", "a search of a defect's sites and shapes, with the learned potential PET-MAD, 2 runs (216 to 693 atoms): 424 to 716 s each on 16 vCPUs (AMD EPYC).", "PBEsol relaxation of the defect in the dipole's cell, with a search for lower electronic states, in our DFT code (694 atoms): 224 s on one H200.", "PBEsol single point of the host alone in the dipole's cell, on a finer mesh, in our DFT code (693 atoms): 78 s on one H200.", "PBEsol single point of the defect in the dipole's cell, on a finer mesh, in our DFT code (694 atoms): 109 s on one H100.", "r²SCAN single point of the defect in the dipole's cell, with a search for lower electronic states, in our DFT code (694 atoms): 348 s on one H100.", "r²SCAN single point of the host alone in the dipole's cell, with a search for lower electronic states, in our DFT code (693 atoms): 332 s on one H200.", "RPBE single point of the defect in the dipole's cell, with a search for lower electronic states, in our DFT code (694 atoms): 183 s on one H100.", "RPBE single point of the host alone in the dipole's cell, with a search for lower electronic states, in our DFT code (693 atoms): 180 s on one H200.", "PBEsol relaxation of the host alone in the perfect supercell, with a search for lower electronic states, in our DFT code (216 atoms): 694 s on 16 vCPUs (AMD EPYC).", "PBEsol relaxation of the defect in the perfect supercell, with a search for lower electronic states, in our DFT code, 3 runs (217 atoms): 1,273 to 1,398 s each on 16 vCPUs (AMD EPYC).", "PBEsol single point of the host alone in the perfect supercell, on a finer mesh, in our DFT code (216 atoms): 24 s on one H100.", "PBEsol single point of the defect in the perfect supercell, on a finer mesh, in our DFT code (217 atoms): 24 s on one H200.", "r²SCAN single point of the defect in the perfect supercell, with a search for lower electronic states, in our DFT code (217 atoms): 2,092 s on 16 vCPUs (AMD EPYC).", "r²SCAN single point of the host alone in the perfect supercell, with a search for lower electronic states, in our DFT code (216 atoms): 1,395 s on 16 vCPUs (AMD EPYC).", "RPBE single point of the defect in the perfect supercell, with a search for lower electronic states, in our DFT code (217 atoms): 1,156 s on 16 vCPUs (AMD EPYC).", "RPBE single point of the host alone in the perfect supercell, with a search for lower electronic states, in our DFT code (216 atoms): 748 s on 16 vCPUs (AMD EPYC)."]}